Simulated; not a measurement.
{"material": "R-3m Bi₂GeTe₄(0001) on R-3m SrUO₄(01-12)", "family": "junctions of semiconductors and insulators", "design": {"substrate": "SrUO4", "film": "Bi2GeTe4", "fit": 1}, "method": "One abrupt interface between two stoichiometric slabs in vacuum, at 0 K, with the film strained to the substrate. Indices are on the axes of each space group's standard setting. Each crystal was relaxed beforehand in r²SCAN+rVV10 in VASP. The learned potential PET-MAD ranked its faces and endings, and with D3 chose the arrangement, and but for magnetic metals and some other magnets set the film's thinning and inner displacements and each slab's far face, which DFT holds as they are. r²SCAN+rVV10 in our DFT code (PAW, 480 eV, dipole correction) relaxed up to 6 Å on each side of the interface, and the same atoms of each slab alone, for up to three pairs of endings. The values are those of the pair with the highest work of separation less the cost of its two cuts, which is the potential's less what the bare slabs gain in DFT. Band edges are those of the unstrained bulk crystals in HSE06, plus any spin–orbit shift, lined up by the atoms' potentials in each slab's middle, and followed to the interface along any field there. The spin–orbit shifts of Bi₂GeTe₄ are HSE06's own, on that build. They're how far the whole zone's edges move, against the mean potential, when the coupling is turned on. The spin–orbit shifts of SrUO₄ are from r²SCAN in VASP.", "check_against_measurements": {"summary": "The valence offsets were compared with published measurements on 103 pairs, whatever face was measured, and the conduction offsets on 40, many of them derived from measured gaps. They were 0.91 and 0.93 eV off (root mean square). Half of the valence offsets were within 0.38 eV, but 19 missed by over 1 eV, and the worst by 3.9 eV. Sorted afterwards, those with a face that is said to be made neutral by a partly filled plane, or with a warning of a field, did no better than predicting no change, and those with a gap of over 6 eV were about 1.2 eV off. The work and the dipole are unchecked. About a fifth of the library was added after this comparison: most of its magnets, ordered alloys and semimetals, every crystal of over 24 atoms, and those with Pr, Nd or a noble gas.", "properties": {"valence offset": {"bar": "missed, with a mean error in a change of 0.92 eV, against a bar of 0.35 and 1.76 for predicting no change", "least_change_taken_as_resolved": "0.95 eV"}, "conduction offset": {"bar": "missed, with a mean error in a change of 0.70 eV, against a bar of 0.35 and 1.42 for predicting no change", "least_change_taken_as_resolved": "0.95 eV"}}}, "known_limit": "Our DFT code often warns that a k-mesh, which is shifted off Γ, lacks the crystal's symmetry. For 107 bulk crystals with that warning, the HSE06 gaps were within 0.1 eV of VASP's. Its effect on the slabs is untested.", "warnings": ["Nothing tests how far the two crystals would react in time, or whether this interface could be grown. Other faces, endings or oxygen contents can give very different values."], "caution": "Some of these results are doubtful; see the notes after them.", "substrate": {"formula": "SrUO4", "space_group": "R-3m", "lattice_lengths_A": [3.905, 3.905, 18.553], "face": "(01-12)", "cells_in_the_ending": 1, "outer_planes_before_relaxing": "O₂, SrU at 0.9 Å, O₂ at 1.7 Å", "on_the_relaxed_bare_face": "each element's outermost atom lies at a depth of 0.0 Å for O, 0.8 Å for Sr and 1.0 Å for U", "hse06_gap_eV": 3.35, "r2scan_rvv10_gap_without_spin_orbit_coupling_eV": 2.35, "spin_orbit_coupling_included": true, "bare_ionisation_energy_eV": 6.96, "bare_electron_affinity_eV": 3.61}, "film": {"formula": "Bi2GeTe4", "space_group": "R-3m", "lattice_lengths_A": [4.333, 4.333, 42.277], "face": "(0001)", "cells_in_the_ending": 1, "outer_planes_before_relaxing": "Te, Bi at 1.7 Å", "on_the_relaxed_bare_face": "each element's outermost atom lies at a depth of 0.0 Å for Te, 1.7 Å for Bi and 5.4 Å for Ge", "note": "The lattice lengths are the unstrained crystal's, and the bare levels the strained film's.", "hse06_gap_eV": 0.11, "r2scan_rvv10_gap_without_spin_orbit_coupling_eV": 0.88, "spin_orbit_coupling_included": true, "bare_ionisation_energy_eV": 5.21, "bare_electron_affinity_eV": 5.1}, "fit": "3 cells of Bi₂GeTe₄(0001) on 2 of SrUO₄(01-12), with [1-100] along [20-2-1], in 51.4 Å² and 114 atoms; the film is strained by +4.1% and +1.3% in the plane and −2.5% along its normal", "values": {"valence_offset_eV": 1.73, "conduction_offset_eV": -1.51, "work_of_separation_J_per_m2": 0.31, "shortest_distance_across_A": 3.09, "interface_dipole_eV": -0.02, "alignment": "straddling (type I), with the lower conduction edge in Bi₂GeTe₄ and the higher valence edge in Bi₂GeTe₄"}, "standard_errors": {}, "definitions": {"valence_offset_eV": "The film's valence edge less the substrate's.", "conduction_offset_eV": "The film's conduction edge less the substrate's.", "work_of_separation_J_per_m2": "The energy to part the interface into two relaxed slabs, with the film still strained.", "shortest_distance_across_A": "The shortest distance between an atom of the substrate and one of the film.", "interface_dipole_eV": "How far joining raises the film's levels against the substrate's, from where a common vacuum level puts them."}, "search": ["the learned potential PET-MAD, with D3's dispersion, relaxed 32 placings, and has a work of separation of 0.32 J/m² for this one", "SrUO₄ ends, before relaxing and in one cell of its face, in O₂, SrU at 0.9 Å, O₂ at 1.7 Å", "Bi₂GeTe₄ ends, before relaxing and in one cell of its face, in Te, Bi at 1.7 Å"], "other_endings": [], "bonding": "shortest distance across 3.09 Å (Te–O, the film's atom first); contacts within 1.17 times their covalent radii and 0.7 Å of both atoms' shortest: Te–Sr 1.9 per nm² at 3.76 Å", "structure": {"cell_A": [[3.905, 6.583, 0.0], [-3.905, 6.583, 0.0], [0.0, 0.0, 60.48]], "symbols": "O O Sr U O O O O Sr U O O O O Sr U O O O O Sr U O O O O Sr U O O O O Sr U O O O O Sr U O O O O Sr U O O O O Sr U O O O O Sr U O O O O Sr U O O O O Sr U O O Te Bi Te Ge Te Bi Te Te Bi Te Ge Te Bi Te Te Bi Te Ge Te Bi Te Te Bi Te Ge Te Bi Te Te Bi Te Ge Te Bi Te Te Bi Te Ge Te Bi Te", "substrate_atoms": 72, "positions_from_the_learned_potential_A": [[-1.6, 9.77, 7.77], [-0.0, 12.35, 7.95], [-1.89, 7.26, 8.62], [-0.01, 4.0, 8.76], [0.14, 2.13, 9.41], [1.87, 4.87, 9.6], [-0.07, 10.92, 11.05], [-1.95, 7.03, 11.17], [-0.02, 1.91, 11.9], [1.92, 5.21, 11.91], [1.91, 3.36, 12.59], [-0.0, 6.09, 12.8], [1.95, 5.55, 14.19], [-0.0, 8.25, 14.41], [-1.95, 9.69, 15.08], [0.0, 6.4, 15.08], [0.0, 4.55, 15.76], [-1.95, 7.24, 15.97], [0.0, 0.13, 17.37], [-1.95, 9.41, 17.58], [-0.0, 4.27, 18.26], [-1.95, 7.56, 18.26], [1.95, 5.7, 18.94], [0.0, 1.82, 19.15], [-1.95, 7.86, 20.57], [-0.05, 10.58, 20.76], [1.94, 5.47, 21.45], [-0.04, 2.18, 21.45], [0.01, 0.37, 22.22], [-2.05, 9.61, 22.31], [-0.12, 2.59, 23.82], [2.13, 5.26, 23.9], [0.04, 0.12, 24.77], [-1.89, 9.97, 24.59], [-1.94, 8.14, 25.32], [0.61, 4.23, 25.72], [-1.6, 3.19, 7.77], [-0.0, 5.77, 7.95], [2.02, 7.26, 8.62], [-0.01, 10.58, 8.76], [0.14, 8.71, 9.41], [-2.04, 4.87, 9.6], [-0.07, 4.34, 11.05], [1.95, 7.03, 11.17], [-0.02, 8.49, 11.9], [-1.99, 5.21, 11.91], [-2.0, 3.36, 12.59], [0.0, 12.67, 12.8], [-1.95, 5.55, 14.19], [-0.0, 1.67, 14.41], [1.95, 9.69, 15.08], [0.0, 12.98, 15.08], [0.0, 11.13, 15.76], [1.95, 7.24, 15.97], [0.0, 6.71, 17.37], [1.95, 9.41, 17.58], [-0.0, 10.85, 18.26], [1.95, 7.56, 18.26], [-1.95, 5.7, 18.94], [0.0, 8.4, 19.15], [1.96, 7.86, 20.58], [-0.05, 4.01, 20.76], [-1.98, 5.47, 21.47], [-0.04, 8.72, 21.42], [-0.0, 6.9, 22.17], [1.88, 9.63, 22.31], [-0.07, 9.05, 23.71], [-1.82, 5.22, 24.0], [0.08, 6.65, 24.73], [1.89, 9.92, 24.58], [1.9, 8.16, 25.4], [0.24, 10.7, 25.57], [1.33, 8.38, 52.71], [-1.25, 8.37, 51.03], [0.08, 1.79, 48.98], [1.4, 8.37, 47.34], [-1.19, 8.37, 45.7], [0.12, 1.79, 43.67], [1.44, 8.37, 41.98], [2.68, 6.18, 38.95], [0.09, 1.79, 37.27], [1.4, 8.37, 35.24], [-1.2, 3.98, 33.6], [0.18, 1.81, 31.98], [1.47, 8.4, 29.94], [-1.15, 3.99, 28.24], [1.33, 3.99, 52.71], [-1.25, 3.99, 51.03], [0.08, 10.57, 48.98], [1.4, 3.98, 47.34], [-1.19, 3.99, 45.7], [0.12, 10.57, 43.67], [1.44, 3.99, 41.98], [-1.23, 8.37, 38.95], [0.09, 10.56, 37.27], [1.4, 3.98, 35.24], [2.7, 6.18, 33.6], [0.12, 10.58, 31.97], [1.46, 3.98, 29.89], [2.8, 6.2, 28.25], [-2.57, 6.18, 52.71], [2.65, 6.18, 51.03], [0.08, 6.18, 48.98], [-2.5, 6.18, 47.34], [2.72, 6.18, 45.7], [0.12, 6.18, 43.67], [-2.47, 6.18, 41.98], [-1.23, 3.98, 38.95], [0.09, 6.18, 37.27], [-2.5, 6.18, 35.24], [-1.2, 8.37, 33.6], [0.15, 6.15, 31.97], [-2.44, 6.18, 29.93], [-1.05, 8.35, 28.29]], "relaxed_positions_A": [[-1.6, 9.77, 7.77], [-0.0, 12.35, 7.95], [-1.89, 7.26, 8.62], [-0.01, 4.0, 8.76], [0.14, 2.13, 9.41], [1.87, 4.87, 9.6], [-0.07, 10.92, 11.05], [-1.95, 7.03, 11.17], [-0.02, 1.91, 11.9], [1.92, 5.21, 11.91], [1.91, 3.36, 12.59], [0.0, 6.09, 12.8], [1.95, 5.55, 14.19], [0.0, 8.25, 14.41], [-1.95, 9.69, 15.08], [0.0, 6.4, 15.08], [0.0, 4.55, 15.76], [-1.95, 7.24, 15.97], [0.0, 0.13, 17.37], [-1.95, 9.41, 17.58], [0.0, 4.27, 18.26], [-1.95, 7.56, 18.26], [1.95, 5.7, 18.94], [0.0, 1.82, 19.15], [-1.95, 7.87, 20.55], [-0.01, 10.58, 20.75], [1.96, 5.46, 21.44], [-0.01, 2.15, 21.44], [0.01, 0.32, 22.17], [-1.97, 9.61, 22.3], [-0.04, 2.49, 23.7], [2.06, 5.23, 23.92], [0.04, 0.06, 24.73], [-1.94, 9.93, 24.55], [-1.95, 8.13, 25.29], [0.33, 4.13, 25.55], [-1.6, 3.19, 7.77], [-0.0, 5.77, 7.95], [2.02, 7.26, 8.62], [-0.01, 10.58, 8.76], [0.14, 8.71, 9.41], [-2.04, 4.87, 9.6], [-0.07, 4.34, 11.05], [1.95, 7.03, 11.17], [-0.02, 8.49, 11.9], [-1.99, 5.21, 11.91], [-2.0, 3.36, 12.59], [0.0, 12.67, 12.8], [-1.95, 5.55, 14.19], [0.0, 1.67, 14.41], [1.95, 9.69, 15.08], [0.0, 12.98, 15.08], [0.0, 11.13, 15.76], [1.95, 7.24, 15.97], [0.0, 6.71, 17.37], [1.95, 9.41, 17.58], [0.0, 10.85, 18.26], [1.95, 7.56, 18.26], [-1.95, 5.7, 18.94], [0.0, 8.4, 19.15], [1.95, 7.87, 20.55], [-0.01, 4.0, 20.75], [-1.95, 5.46, 21.45], [-0.01, 8.73, 21.43], [0.01, 6.89, 22.16], [1.93, 9.61, 22.3], [-0.02, 9.05, 23.69], [-1.86, 5.21, 23.96], [0.07, 6.64, 24.72], [1.93, 9.92, 24.57], [1.95, 8.16, 25.37], [0.22, 10.68, 25.53], [1.34, 8.35, 52.72], [-1.25, 8.35, 51.04], [0.09, 1.76, 48.99], [1.4, 8.34, 47.35], [-1.18, 8.35, 45.71], [0.12, 1.76, 43.68], [1.44, 8.35, 41.99], [2.68, 6.15, 38.96], [0.09, 1.76, 37.28], [1.41, 8.34, 35.25], [-1.2, 3.96, 33.61], [0.17, 1.77, 32.01], [1.46, 8.36, 29.97], [-1.15, 3.94, 28.26], [1.34, 3.96, 52.72], [-1.25, 3.96, 51.04], [0.09, 10.54, 48.99], [1.4, 3.96, 47.35], [-1.18, 3.96, 45.71], [0.12, 10.54, 43.68], [1.44, 3.96, 41.99], [-1.22, 8.34, 38.96], [0.09, 10.54, 37.28], [1.41, 3.95, 35.25], [2.71, 6.15, 33.61], [0.12, 10.54, 32.0], [1.45, 3.94, 29.95], [2.78, 6.16, 28.27], [-2.57, 6.15, 52.72], [2.66, 6.15, 51.04], [0.09, 6.15, 48.99], [-2.5, 6.15, 47.35], [2.72, 6.15, 45.71], [0.12, 6.15, 43.68], [-2.46, 6.15, 41.99], [-1.22, 3.95, 38.96], [0.09, 6.15, 37.28], [-2.5, 6.15, 35.25], [-1.2, 8.34, 33.61], [0.14, 6.12, 32.0], [-2.44, 6.13, 29.96], [-1.07, 8.33, 28.3]], "largest_force_eV_per_A": 0.016}, "notes_on_the_results": {"warnings": ["Spin–orbit coupling may close or invert Bi₂GeTe₄'s gap, so its edges may be out by a few tenths of an eV.", "The comparison with measurements had no search of the whole zone, and took every spin–orbit shift from r²SCAN, so it doesn't test how the edges of Bi₂GeTe₄ are found here."]}, "run_times": ["structure search with the learned potential PET-MAD and D3 (114 atoms): 166 s on 16 vCPUs (Intel Xeon).", "r²SCAN+rVV10 potentials and edges of a bulk crystal in our DFT code (6 atoms): 7 s on 16 vCPUs (Intel Xeon).", "HSE06 band edges of a bulk crystal in our DFT code (6 atoms): 26 s on 16 vCPUs (AMD EPYC).", "r²SCAN+rVV10 potentials and edges of a bulk crystal in our DFT code (7 atoms): 7 s on 16 vCPUs (AMD EPYC).", "HSE06 band edges of a bulk crystal in our DFT code (7 atoms): 14 s on 16 vCPUs (AMD EPYC).", "r²SCAN+rVV10 relaxation of a slab in our DFT code, 3 runs (72 to 114 atoms): 1,366 to 10,014 s each on 16 vCPUs (AMD EPYC).", "r²SCAN+rVV10 single point of a slab in our DFT code, 2 runs (72 to 114 atoms): 267 to 2,683 s each on 16 vCPUs (AMD EPYC).", "r²SCAN+rVV10 relaxation of a slab in our DFT code (42 atoms): 48 s on 16 vCPUs (AMD EPYC).", "r²SCAN+rVV10 single point of a slab in our DFT code (42 atoms): 56 s on 16 vCPUs (Intel Xeon).", "HSE06 band edges of SrUO₄, at listed points and over the zone, in our DFT code (6 atoms): 16 s on 16 vCPUs (AMD EPYC).", "HSE06 band edges of Bi₂GeTe₄, at listed points and over the zone, in our DFT code (7 atoms): 21 s on 16 vCPUs (Intel Xeon).", "HSE06 band edges of Bi₂GeTe₄ over the zone, without and with spin–orbit coupling, each started from r²SCAN, in our DFT code (7 atoms): 93 s on 16 vCPUs (Intel Xeon)."]}